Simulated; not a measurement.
{"material": "MoP", "structure_type": "space group P-6m2", "space_group": "P-6m2 (187)", "method": "Plane-wave PAW DFT, on a perfect, fully ordered crystal. r²SCAN, PBEsol and RPBE each relaxed it at 0 K within its space group, and searched its primitive cell for a lower electronic or magnetic state. Each keeps its own lattice. The main method is r²SCAN, whose lattice and moments any further method takes, with no such search. Spin–orbit coupling is left out unless it's named. The values are thermal means at 295 K over the interpolated bands' Fermi surface, of both spins. ρλ is the resistivity times the mean free path if every state has the same path, and at equal specularity and reflection a lower one usually means that walls and grain boundaries cost less. Its mean is that of the mean conductivity. The ballistic conductance is per area of the named plane. Sheets are counted in the double-zone scheme where the space group sticks bands together. These values have no lab check of their own.", "conventional_cell_by_method": {"r²SCAN": {"a_A": 3.2352, "c_A": 3.1813}, "PBEsol": {"a_A": 3.2068, "c_A": 3.1735}, "RPBE": {"a_A": 3.257, "c_A": 3.2063}}, "primitive_cell_in_r²SCAN": {"vectors_A": [[3.2352, 0.0, 0.0], [-1.6176, 2.8018, 0.0], [0.0, 0.0, 3.1813]], "fractional_sites": [["Mo", 0.0, 0.0, 0.0], ["P", 0.3333, 0.6667, 0.5]]}, "by_method": {"r²SCAN": {"rho_lambda_1e-16_ohm_m2": {"along a": 13.0, "along c": 9.16, "mean": 11.4}, "ballistic_conductance_1e15_S_m2": {"(0001)": 0.738, "(10-10)": 0.594, "(11-20)": 0.601, "(10-11)": 0.684, "mean over all planes": 0.659}, "area_of_both_spins_per_A2": 26.9, "mean_speed_1e5_m_s": 7.06, "states_per_eV_and_atom": 0.369}, "PBEsol": {"rho_lambda_1e-16_ohm_m2": {"along a": 12.4, "along c": 8.93, "mean": 11.0}, "ballistic_conductance_1e15_S_m2": {"(0001)": 0.761, "(10-10)": 0.619, "(11-20)": 0.627, "(10-11)": 0.707, "mean over all planes": 0.683}, "area_of_both_spins_per_A2": 27.8, "mean_speed_1e5_m_s": 6.95, "states_per_eV_and_atom": 0.38}, "RPBE": {"rho_lambda_1e-16_ohm_m2": {"along a": 12.9, "along c": 9.16, "mean": 11.3}, "ballistic_conductance_1e15_S_m2": {"(0001)": 0.739, "(10-10)": 0.597, "(11-20)": 0.605, "(10-11)": 0.686, "mean over all planes": 0.661}, "area_of_both_spins_per_A2": 27.0, "mean_speed_1e5_m_s": 6.53, "states_per_eV_and_atom": 0.409}, "r²SCAN with spin–orbit coupling": {"rho_lambda_1e-16_ohm_m2": {"along a": 12.9, "along c": 9.16, "mean": 11.4}, "ballistic_conductance_1e15_S_m2": {"(0001)": 0.739, "(10-10)": 0.595, "(11-20)": 0.602, "(10-11)": 0.685, "mean over all planes": 0.659}, "area_of_both_spins_per_A2": 26.9, "mean_speed_1e5_m_s": 7.04, "states_per_eV_and_atom": 0.371}, "LAK": {"rho_lambda_1e-16_ohm_m2": {"along a": 13.3, "along c": 9.3, "mean": 11.6}, "ballistic_conductance_1e15_S_m2": {"(0001)": 0.726, "(10-10)": 0.58, "(11-20)": 0.585, "(10-11)": 0.67, "mean over all planes": 0.644}, "area_of_both_spins_per_A2": 26.3, "mean_speed_1e5_m_s": 7.13, "states_per_eV_and_atom": 0.357}, "TASK": {"rho_lambda_1e-16_ohm_m2": {"along a": 13.0, "along c": 9.17, "mean": 11.4}, "ballistic_conductance_1e15_S_m2": {"(0001)": 0.737, "(10-10)": 0.592, "(11-20)": 0.599, "(10-11)": 0.683, "mean over all planes": 0.657}, "area_of_both_spins_per_A2": 26.8, "mean_speed_1e5_m_s": 7.42, "states_per_eV_and_atom": 0.35}, "HSE06": {"rho_lambda_1e-16_ohm_m2": {"along a": 13.2, "along c": 9.69, "mean": 11.8}, "ballistic_conductance_1e15_S_m2": {"(0001)": 0.704, "(10-10)": 0.58, "(11-20)": 0.584, "(10-11)": 0.657, "mean over all planes": 0.635}, "area_of_both_spins_per_A2": 25.9, "mean_speed_1e5_m_s": 8.22, "states_per_eV_and_atom": 0.307}}, "mean_rho_lambda": {"range_across_methods_as_percent_of_their_mean": 7.2, "over_copper's_in_the_same_functional": {"r²SCAN": 1.73, "PBEsol": 1.68, "RPBE": 1.64, "r²SCAN with spin–orbit coupling": 1.73, "LAK": 1.77, "TASK": 1.74, "HSE06": 1.79}}, "sheets_in_r²SCAN_at_0_K_with_at_least_1_percent_of_the_area": [{"copies": 1, "form": "open", "percent_of_the_area": 85.0, "mean_speed_1e5_m_s": 7.47}, {"copies": 1, "form": "closed, around holes", "percent_of_the_area": 11.0, "mean_speed_1e5_m_s": 3.51}, {"copies": 2, "form": "closed, around electrons", "percent_of_the_area": 3.7, "mean_speed_1e5_m_s": 7.95}], "percent_of_the_projected_states_within_0.1_eV_of_the_Fermi_level_in_r²SCAN": {"Mo p": 1, "Mo d": 86, "P s": 1, "P p": 10, "P d": 2}, "run_times": ["r²SCAN relaxation of the crystal, with a search for lower electronic states, in the DFT code (2 atoms): 79 s on 16 vCPUs (Intel Xeon).", "PBEsol relaxation of the crystal, with a search for lower electronic states, in the DFT code (2 atoms): 14 s on 32 vCPUs (AMD EPYC).", "RPBE relaxation of the crystal, with a search for lower electronic states, in the DFT code (2 atoms): 25 s on 32 vCPUs (Intel Xeon).", "r²SCAN Fermi surface, in the DFT code (2 atoms): 9 s on 16 vCPUs (AMD EPYC).", "PBEsol Fermi surface, in the DFT code (2 atoms): 8 s on 16 vCPUs (Intel Xeon).", "RPBE Fermi surface, in the DFT code (2 atoms): 5 s on 16 vCPUs (Intel Xeon 6975P-C).", "r²SCAN with spin–orbit coupling Fermi surface, in the DFT code (2 atoms): 26 s on 16 vCPUs (Intel Xeon).", "LAK Fermi surface, in the DFT code (2 atoms): 11 s on 16 vCPUs (Intel Xeon).", "TASK Fermi surface, in the DFT code (2 atoms): 6 s on 16 vCPUs (AMD EPYC).", "HSE06 Fermi surface, in the DFT code (2 atoms): 25 s on 16 vCPUs (Intel Xeon)."]}